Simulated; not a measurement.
{"formula": "La3TeO6Cl3", "space_group": "P6_3/m", "property": "Bader charges", "method": {"name": "r²SCAN, with Bader's analysis of the density", "program": "our DFT code", "known_error": "In our tests on over 100 crystals, our DFT code's and VASP's mean charges of an element differed by 0.01 e in the median, and by about 0.3 e at most, in perchlorates, where our DFT code's match a calculation with all the electrons."}, "notes": ["A Bader charge is not an oxidation state: in a salt it's usually smaller, and in an alloy it also counts how the atoms share the space.", "Our own script averages the atoms' charges, and gives any maximum of the density on a bond between two like atoms of a non-metal or metalloid to those atoms.", "The values leave out spin–orbit coupling.", "The remaining notes are on the crystal's structure and ground state.", "The gap in r²SCAN is typically 20 to 30% too narrow, by our tests."], "values": {"mean_charges_e": {"La": 2.21, "Te": 3.29, "Cl": -0.75, "O": -1.28}, "mean_basin_volumes_Å3": {"La": 18.0, "Te": 9.4, "Cl": 25.6, "O": 12.4}}, "structure": {"cell": {"a": 9.491, "c": 5.5}, "sites": [["La", "6h", 0.4039, 0.0885, 0.25], ["Te", "2c", "1/3", "2/3", 0.25], ["Cl", "6h", 0.046, 0.803, 0.25], ["O", "12i", 0.162, 0.5261, 0.0215]], "relaxed_in": "r²SCAN", "starting_structure": "a guess, made by putting other elements into another crystal's structure, and relaxing or resizing it with learned potentials"}, "ground_state": {"method": "r²SCAN", "program": "our DFT code", "energy_above_hull_meV_per_atom": 0, "magnetic_order": "none"}, "run_times": {"this_property": ["Our DFT code, r²SCAN single point with Bader charges (26 atoms, 112 k-points): 16 s on 16 vCPUs (Intel Xeon)."]}}